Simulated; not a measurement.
{"formula": "Ta4Pd3Se16", "space_group": "C2/m", "property": "Bader charges", "method": {"name": "r²SCAN+rVV10, with Bader's analysis of the density", "program": "our DFT code", "known_error": "In our tests on over 100 crystals, our DFT code's and VASP's mean charges of an element differed by 0.01 e in the median, and by about 0.3 e at most, in perchlorates, where our DFT code's match a calculation with all the electrons."}, "notes": ["Sites are numbered by element in the order of the structure's list, and are given only where an element's atoms differ by 0.05 e or more.", "A Bader charge is not an oxidation state: in a salt it's usually smaller, and in an alloy it also counts how the atoms share the space.", "Our own script averages the atoms' charges, and gives any maximum of the density on a bond between two like atoms of a non-metal or metalloid to those atoms.", "Electrons between the atoms, as in an electride, count as an atom's unless the density has a maximum there.", "The values leave out spin–orbit coupling."], "values": {"mean_charges_e": {"Pd": 0.19, "Ta": 1.86, "Se": -0.5}, "charges_of_unlike_sites_e": {"Pd1": 0.27, "Pd2": 0.15, "Se1": -0.53, "Se2": -0.54, "Se3": -0.65, "Se4": -0.5, "Se5": -0.46, "Se6": -0.81, "Se7": -0.19, "Se8": -0.32}, "mean_basin_volumes_Å3": {"Pd": 15.5, "Ta": 12.8, "Se": 25.7}}, "structure": {"cell": {"a": 20.111, "b": 3.552, "c": 16.438, "beta": 119.74}, "sites": [["Pd", "2a", 0, 0, 0], ["Pd", "4i", 0.1666, 0, 0.7021], ["Ta", "4i", 0.2856, 0, 0.4149], ["Ta", "4i", 0.4181, 0, 0.1475], ["Se", "4i", 0.0165, 0, 0.2636], ["Se", "4i", 0.1204, 0, 0.9875], ["Se", "4i", 0.1077, 0, 0.5239], ["Se", "4i", 0.1863, 0, 0.8689], ["Se", "4i", 0.2267, 0, 0.2448], ["Se", "4i", 0.3131, 0, 0.5965], ["Se", "4i", 0.4295, 0, 0.3164], ["Se", "4i", 0.4575, 0, 0.8772]], "relaxed_in": "r²SCAN+rVV10", "starting_structure": "a guess, made by putting other elements into another crystal's structure, and relaxing or resizing it with learned potentials"}, "ground_state": {"method": "r²SCAN+rVV10", "program": "our DFT code", "energy_above_hull_meV_per_atom": 10, "magnetic_order": "none"}, "run_times": {"this_property": ["Our DFT code, r²SCAN+rVV10 single point with Bader charges (23 atoms, 225 k-points): 31 s on 16 vCPUs (AMD EPYC)."]}}